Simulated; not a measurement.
{"material": "P-4m2 AlGaAs₂(001) [zincblende (100)] on P2₁/c ZnAs₂(100)", "family": "junctions of semiconductors and insulators", "design": {"substrate": "ZnAs2", "film": "AlGaAs2", "fit": 1}, "method": "One abrupt interface between two stoichiometric slabs in vacuum, at 0 K, with the film strained to the substrate. Indices are on the axes of each space group's standard setting. Each crystal was relaxed beforehand in r²SCAN+rVV10 in VASP. The learned potential PET-MAD ranked its faces and endings, and with D3 chose the arrangement, and but for magnetic metals and some other magnets set the film's thinning and inner displacements and each slab's far face, which DFT holds as they are. r²SCAN+rVV10 in our DFT code (PAW, 480 eV, dipole correction) relaxed up to 6 Å on each side of the interface, and the same atoms of each slab alone, for up to three pairs of endings. The values are those of the pair with the highest work of separation less the cost of its two cuts, which is the potential's less what the bare slabs gain in DFT. Band edges are those of the unstrained bulk crystals in HSE06, plus any spin–orbit shift from r²SCAN in VASP, lined up by the atoms' potentials in each slab's middle, and followed to the interface along any field there.", "check_against_measurements": {"summary": "The valence offsets were compared with published measurements on 103 pairs, whatever face was measured, and the conduction offsets on 40, many of them derived from measured gaps. They were 0.91 and 0.93 eV off (root mean square). Half of the valence offsets were within 0.38 eV, but 19 missed by over 1 eV, and the worst by 3.9 eV. Sorted afterwards, those with a face that is said to be made neutral by a partly filled plane, or with a warning of a field, did no better than predicting no change, and those with a gap of over 6 eV were about 1.2 eV off. The work and the dipole are unchecked. About a fifth of the library was added after this comparison: most of its magnets, ordered alloys and semimetals, every crystal of over 24 atoms, and those with Pr, Nd or a noble gas.", "properties": {"valence offset": {"bar": "missed, with a mean error in a change of 0.92 eV, against a bar of 0.35 and 1.76 for predicting no change", "least_change_taken_as_resolved": "0.95 eV"}, "conduction offset": {"bar": "missed, with a mean error in a change of 0.70 eV, against a bar of 0.35 and 1.42 for predicting no change", "least_change_taken_as_resolved": "0.95 eV"}}}, "warnings": ["Under this face, AlGaAs₂'s ordered cell has planes with unlike shares of Ga and Al, where a random alloy's are alike. So its bare levels and the values belong to this ordering and ending, and needn't be the alloy's.", "AlGaAs₂ is a small ordered cell, which stands for a crystal whose mixed atoms are usually disordered. Its gap and band edges may differ from a random one's by a few tenths of an eV.", "Nothing tests how far the two crystals would react in time, or whether this interface could be grown. Other faces, endings or oxygen contents can give very different values."], "caution": "Some of these results are doubtful; see the notes after them.", "substrate": {"formula": "ZnAs2", "space_group": "P2_1/c", "lattice_lengths_A": [9.262, 7.651, 7.978], "face": "(100)", "cells_in_the_ending": 1, "outer_planes_before_relaxing": "Zn₂As₂, As₄ at 1.3 Å, Zn₂As₂ at 2.8 Å", "on_the_relaxed_bare_face": "each element's outermost atom lies at a depth of 0.0 Å for As and 0.5 Å for Zn", "hse06_gap_eV": 0.88, "r2scan_rvv10_gap_without_spin_orbit_coupling_eV": 0.49, "spin_orbit_coupling_included": true, "bare_ionisation_energy_eV": 4.61, "bare_electron_affinity_eV": 3.73}, "film": {"formula": "AlGaAs2", "space_group": "P-4m2", "lattice_lengths_A": [3.996, 3.996, 5.672], "face": "(001)", "cells_in_the_ending": 2, "outer_planes_before_relaxing": "Ga, As₂ at 1.4 Å, Al₂ at 2.8 Å", "on_the_relaxed_bare_face": "each element's outermost atom lies at a depth of 0.0 Å for Ga, 0.1 Å for As and 1.7 Å for Al", "note": "The lattice lengths are the unstrained crystal's, and the bare levels the strained film's.", "hse06_gap_eV": 1.75, "r2scan_rvv10_gap_without_spin_orbit_coupling_eV": 1.46, "spin_orbit_coupling_included": true, "bare_ionisation_energy_eV": 5.07, "bare_electron_affinity_eV": 3.32}, "fit": "4 cells of AlGaAs₂(001) on 1 of ZnAs₂(100), with [010] along [010], in 61.0 Å² and 136 atoms; the film is strained by −0.2% and −4.3% in the plane and +2.1% along its normal", "values": {"valence_offset_eV": 0.04, "conduction_offset_eV": 0.91, "work_of_separation_J_per_m2": 0.67, "shortest_distance_across_A": 2.43, "interface_dipole_eV": 0.5, "alignment": "between types I and II, as the two valence edges are nearly level"}, "standard_errors": {}, "definitions": {"valence_offset_eV": "The film's valence edge less the substrate's.", "conduction_offset_eV": "The film's conduction edge less the substrate's.", "work_of_separation_J_per_m2": "The energy to part the interface into two relaxed slabs, with the film still strained.", "shortest_distance_across_A": "The shortest distance between an atom of the substrate and one of the film.", "interface_dipole_eV": "How far joining raises the film's levels against the substrate's, from where a common vacuum level puts them."}, "search": ["the learned potential PET-MAD, with D3's dispersion, relaxed 32 placings, and has a work of separation of 0.65 J/m² for this one", "ZnAs₂ ends, before relaxing and in one cell of its face, in Zn₂As₂, As₄ at 1.3 Å, Zn₂As₂ at 2.8 Å", "AlGaAs₂(001) is made neutral by a partly filled outer plane, and ends, before relaxing and in 2 cells of its face, in Ga, As₂ at 1.4 Å, Al₂ at 2.8 Å", "AlGaAs₂'s indices are on its ordered cell's axes, and its (001) is the (100) face of its parent zincblende"], "other_endings": [], "bonding": "shortest distance across 2.43 Å (Ga–As, the film's atom first); contacts within 1.17 times their covalent radii and 0.7 Å of both atoms' shortest: Ga–As 3.3 per nm² at 2.43 Å, As–Zn 3.3 per nm² at 2.61 Å", "structure": {"cell_A": [[7.651, 0.0, 0.0], [0.0, 7.978, 0.0], [0.0, 0.0, 61.44]], "symbols": "Zn Zn As As As As As As Zn Zn As As As As Zn Zn As As As As As As Zn Zn Zn Zn As As As As As As Zn Zn As As As As Zn Zn As As As As As As Zn Zn Zn Zn As As As As As As Zn Zn As As As As Zn Zn As As As As As As Zn Zn Ga As As Al Al As As Ga Ga As As Al Al As As Ga Ga As As Al Al As As Ga Ga As As Al Al As As Ga Ga As As Al Al As As Ga Ga As As Al Al As As Ga Ga As As Al Al As As Ga Ga As As Al Al As As Ga", "substrate_atoms": 72, "positions_from_the_learned_potential_A": [[4.9, 4.98, 7.17], [6.58, 0.99, 7.17], [4.22, 0.97, 6.62], [7.25, 4.96, 6.62], [3.85, 2.94, 8.05], [7.62, 6.94, 8.05], [3.89, 7.01, 8.1], [7.59, 3.02, 8.1], [1.9, 6.97, 9.51], [1.92, 2.98, 9.51], [5.69, 3.0, 9.66], [5.79, 6.99, 9.67], [1.95, 4.98, 10.85], [1.87, 0.99, 10.85], [5.75, 1.01, 11.01], [5.72, 4.99, 11.01], [3.74, 1.01, 12.4], [0.09, 5.0, 12.4], [3.77, 4.97, 12.45], [0.06, 0.98, 12.45], [3.25, 6.99, 13.74], [0.57, 3.0, 13.74], [3.05, 2.98, 13.77], [0.77, 6.97, 13.77], [4.6, 6.98, 15.77], [6.88, 2.99, 15.77], [4.4, 2.98, 15.8], [7.08, 6.96, 15.8], [3.88, 4.99, 17.09], [7.59, 1.01, 17.09], [3.91, 0.97, 17.13], [7.57, 4.96, 17.13], [1.91, 0.99, 18.55], [1.92, 4.98, 18.55], [5.7, 4.98, 18.68], [5.77, 0.99, 18.68], [1.95, 6.98, 19.9], [1.88, 2.99, 19.9], [5.74, 2.99, 20.03], [5.73, 6.98, 20.03], [3.74, 3.01, 21.45], [0.09, 7.0, 21.45], [3.77, 6.97, 21.49], [0.06, 2.98, 21.49], [3.25, 1.01, 22.78], [0.57, 5.0, 22.78], [3.05, 4.98, 22.81], [0.77, 0.99, 22.81], [4.6, 1.0, 24.81], [6.88, 4.99, 24.81], [4.4, 4.97, 24.84], [7.08, 0.98, 24.84], [3.88, 6.99, 26.13], [7.59, 3.0, 26.13], [3.91, 2.97, 26.18], [7.57, 6.96, 26.18], [1.92, 2.97, 27.58], [1.9, 6.96, 27.58], [5.72, 7.0, 27.73], [5.76, 3.01, 27.73], [1.97, 0.97, 28.93], [1.85, 4.96, 28.92], [5.81, 5.01, 29.05], [5.67, 1.02, 29.05], [3.79, 5.1, 30.4], [0.03, 1.11, 30.41], [3.78, 0.91, 30.58], [0.05, 4.9, 30.58], [3.24, 3.08, 31.58], [0.58, 7.06, 31.58], [3.0, 6.82, 32.04], [0.82, 2.83, 32.05], [3.84, 6.25, 54.82], [3.84, 0.56, 54.79], [3.84, 3.97, 54.79], [5.75, 0.27, 53.24], [5.75, 4.25, 53.24], [1.92, 2.26, 51.8], [5.76, 2.26, 51.8], [3.84, 6.25, 50.32], [3.84, 2.26, 50.32], [3.84, 0.27, 48.91], [3.84, 4.26, 48.91], [5.75, 0.27, 47.43], [5.75, 4.26, 47.43], [1.93, 2.26, 46.01], [5.75, 2.26, 46.01], [3.84, 6.25, 44.53], [3.84, 2.26, 44.53], [3.84, 0.27, 43.11], [3.84, 4.26, 43.11], [5.75, 0.27, 41.63], [5.75, 4.26, 41.63], [1.93, 2.26, 40.22], [5.75, 2.26, 40.22], [3.84, 6.25, 38.72], [3.84, 2.27, 38.76], [3.83, 0.31, 37.33], [3.87, 4.23, 37.33], [5.73, 0.29, 35.82], [5.77, 4.28, 35.82], [1.71, 2.22, 34.43], [6.2, 2.27, 34.38], [3.98, 2.5, 33.79], [0.01, 2.27, 54.82], [0.01, 4.55, 54.79], [0.02, 7.96, 54.79], [1.93, 4.25, 53.24], [1.93, 0.26, 53.24], [5.75, 6.25, 51.8], [1.93, 6.25, 51.8], [0.02, 2.26, 50.32], [0.02, 6.25, 50.32], [0.02, 4.26, 48.91], [0.02, 0.27, 48.91], [1.93, 4.26, 47.43], [1.93, 0.27, 47.43], [5.75, 6.25, 46.01], [1.93, 6.25, 46.01], [0.02, 2.26, 44.53], [0.02, 6.25, 44.53], [0.02, 4.26, 43.11], [0.02, 0.27, 43.11], [1.93, 4.26, 41.63], [1.93, 0.27, 41.63], [5.75, 6.25, 40.22], [1.93, 6.25, 40.22], [0.02, 2.26, 38.72], [0.02, 6.25, 38.76], [0.02, 4.29, 37.33], [7.64, 0.24, 37.33], [1.95, 4.22, 35.87], [1.91, 0.23, 35.87], [5.3, 6.26, 34.39], [2.14, 6.22, 34.42], [7.52, 6.49, 33.79]], "relaxed_positions_A": [[4.9, 4.98, 7.17], [6.58, 0.99, 7.17], [4.22, 0.97, 6.62], [7.25, 4.96, 6.62], [3.85, 2.94, 8.05], [7.62, 6.94, 8.05], [3.89, 7.01, 8.1], [7.59, 3.02, 8.1], [1.9, 6.97, 9.51], [1.92, 2.98, 9.51], [5.69, 3.0, 9.66], [5.79, 6.99, 9.67], [1.95, 4.98, 10.85], [1.87, 0.99, 10.85], [5.75, 1.01, 11.01], [5.72, 4.99, 11.01], [3.74, 1.01, 12.4], [0.09, 5.0, 12.4], [3.77, 4.97, 12.45], [0.06, 0.98, 12.45], [3.25, 6.99, 13.74], [0.57, 3.0, 13.74], [3.05, 2.98, 13.77], [0.77, 6.97, 13.77], [4.6, 6.98, 15.77], [6.88, 2.99, 15.77], [4.4, 2.98, 15.8], [7.08, 6.96, 15.8], [3.88, 4.99, 17.09], [7.59, 1.01, 17.09], [3.91, 0.97, 17.13], [7.57, 4.96, 17.13], [1.91, 0.99, 18.55], [1.92, 4.98, 18.55], [5.7, 4.98, 18.68], [5.77, 0.99, 18.68], [1.95, 6.98, 19.9], [1.88, 2.99, 19.9], [5.74, 2.99, 20.03], [5.73, 6.98, 20.03], [3.74, 3.01, 21.45], [0.09, 7.0, 21.45], [3.77, 6.97, 21.49], [0.06, 2.98, 21.49], [3.25, 1.01, 22.78], [0.57, 5.0, 22.78], [3.05, 4.98, 22.81], [0.77, 0.99, 22.81], [4.6, 1.0, 24.81], [6.88, 4.99, 24.81], [4.4, 4.97, 24.84], [7.08, 0.98, 24.84], [3.88, 6.99, 26.13], [7.59, 3.0, 26.13], [3.91, 2.97, 26.18], [7.57, 6.96, 26.18], [1.93, 2.98, 27.61], [1.9, 6.97, 27.62], [5.72, 7.0, 27.71], [5.76, 3.01, 27.71], [1.97, 0.99, 28.97], [1.86, 4.97, 28.97], [5.82, 5.01, 29.04], [5.66, 1.02, 29.04], [3.81, 5.14, 30.42], [0.02, 1.15, 30.43], [3.78, 0.93, 30.61], [0.04, 4.92, 30.61], [3.25, 3.11, 31.59], [0.57, 7.1, 31.59], [3.01, 6.86, 32.05], [0.81, 2.87, 32.06], [3.84, 6.23, 54.85], [3.84, 0.54, 54.83], [3.84, 3.95, 54.82], [5.75, 0.24, 53.27], [5.75, 4.23, 53.27], [1.92, 2.24, 51.83], [5.76, 2.24, 51.83], [3.84, 6.23, 50.36], [3.84, 2.24, 50.36], [3.84, 0.24, 48.94], [3.84, 4.23, 48.94], [5.75, 0.24, 47.46], [5.75, 4.23, 47.46], [1.93, 2.24, 46.05], [5.75, 2.24, 46.05], [3.84, 6.23, 44.57], [3.84, 2.24, 44.57], [3.84, 0.24, 43.15], [3.84, 4.23, 43.15], [5.75, 0.24, 41.67], [5.75, 4.23, 41.67], [1.93, 2.24, 40.25], [5.75, 2.24, 40.25], [3.84, 6.23, 38.75], [3.84, 2.24, 38.79], [3.84, 0.28, 37.36], [3.87, 4.2, 37.37], [5.74, 0.26, 35.85], [5.76, 4.25, 35.85], [1.68, 2.2, 34.43], [6.2, 2.24, 34.39], [3.97, 2.44, 33.81], [0.01, 2.24, 54.85], [0.01, 4.53, 54.83], [0.01, 7.93, 54.82], [1.92, 4.23, 53.27], [1.92, 0.24, 53.27], [5.75, 6.23, 51.83], [1.93, 6.22, 51.83], [0.01, 2.24, 50.36], [0.01, 6.23, 50.36], [0.01, 4.23, 48.94], [0.01, 0.24, 48.94], [1.93, 4.23, 47.46], [1.93, 0.24, 47.46], [5.75, 6.23, 46.05], [1.93, 6.23, 46.05], [0.01, 2.24, 44.57], [0.01, 6.23, 44.57], [0.01, 4.23, 43.15], [0.01, 0.24, 43.15], [1.93, 4.23, 41.67], [1.93, 0.24, 41.67], [5.75, 6.23, 40.25], [1.93, 6.23, 40.25], [0.01, 2.24, 38.75], [0.01, 6.23, 38.79], [0.02, 4.27, 37.36], [7.64, 0.21, 37.37], [1.95, 4.2, 35.9], [1.9, 0.21, 35.9], [5.3, 6.23, 34.4], [2.17, 6.19, 34.43], [7.53, 6.43, 33.82]], "largest_force_eV_per_A": 0.019}, "notes_on_the_results": {"warnings": ["AlGaAs₂'s bare levels, and so the dipole, are those of its partly filled plane, and may be far from a real surface's. So may the line-up, where the crystals hardly bond.", "Alone, the slab of AlGaAs₂ has rearranged, moving an atom of Ga by 1.2 Å, much as in the joined cell. Its bare levels are that slab's, and the work is measured against it."]}, "run_times": ["structure search with the learned potential PET-MAD and D3 (136 atoms): 256 s on 16 vCPUs (AMD EPYC).", "r²SCAN+rVV10 potentials and edges of a bulk crystal in our DFT code, 2 runs (4 to 24 atoms): 7 to 14 s each on 16 vCPUs (AMD EPYC, Intel Xeon).", "HSE06 band edges of a bulk crystal in our DFT code (24 atoms): 10 s on 60 vCPUs (AMD EPYC).", "HSE06 band edges of a bulk crystal in our DFT code (4 atoms): 9 s on 16 vCPUs (AMD EPYC).", "r²SCAN+rVV10 relaxation of a slab in our DFT code, 3 runs (64 to 136 atoms): 57 to 320 s each on 16 vCPUs (AMD EPYC, Intel Xeon).", "r²SCAN+rVV10 single point of a slab in our DFT code, 3 runs (64 to 136 atoms): 91 to 964 s each on 16 vCPUs (Intel Xeon)."]}